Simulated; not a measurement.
{"series": "Single impacts of Ar on a rearranged form of amorphous Si₃N₄ with F and NH, along the normal, aimed at a point 0.1 Å from the middle of the widest gap between the top atoms", "what_changes": "the impact's energy", "about": "These values are gathered from the members' own records, and the series may have further members that aren't given here. A pair of members is compared in the methods that have both. The methods disagree on it if two put it in opposite orders, each by more than any stated margin, and it's otherwise too close to tell if one is within that margin. Signs are counted likewise. A percentage is null where the mean size is within the margin. Agreement between methods doesn't show that they're right.", "quantities": [{"quantity": "the share of its energy that the projectile takes away, in %", "methods_and_checks": ["Each value is from one trajectory of a neutral atom into a slab at rest, by Born–Oppenheimer dynamics in VASP in the functional that is named. It hasn't been checked against measurements. The periodic cells are small, which can change what leaves and the damage. Such cells were tested against much larger ones with Ar, on a learned potential. Where either cell lost an atom off its top, both lost as many in about 70%. The counts of broken bonds differed by 28% of their mean. Bonds are judged by distance."], "members": [{"member": "15 eV", "note": "In r²SCAN: The Ar is reflected, and keeps 1.66 eV (11.1% of its energy). Nothing else leaves within 314 fs. No bond is left broken or new. Its own record lists a doubt.", "r²SCAN": 11.1}, {"member": "25 eV", "note": "In r²SCAN: The Ar is reflected, and keeps 2.10 eV (8.4% of its energy). Nothing else leaves within 301 fs. No bond is left broken or new. Its own record lists a doubt.", "r²SCAN": 8.4}, {"member": "35 eV", "note": "In r²SCAN: The Ar is reflected, and keeps 3.00 eV (8.6% of its energy). Nothing else leaves within 287 fs. The impact reaches the slab's back, so the slab wasn't relaxed. Its own record lists a doubt.", "r²SCAN": 8.6}, {"member": "50 eV", "note": "In r²SCAN: The Ar is reflected, and keeps 2.71 eV (5.4% of its energy). Knocked out through the back: H. The impact reaches the slab's back, so the slab wasn't relaxed. Its own record lists a doubt.", "r²SCAN": 5.4}]}, {"quantity": "the projectile's greatest depth beneath the host's highest atom, in Å", "methods_and_checks": ["Each value is from one trajectory of a neutral atom into a slab at rest, by Born–Oppenheimer dynamics in VASP in the functional that is named. It hasn't been checked against measurements."], "members": [{"member": "15 eV", "note": "Its own record lists a doubt.", "r²SCAN": 1.93}, {"member": "25 eV", "note": "Its own record lists a doubt.", "r²SCAN": 2.59}, {"member": "35 eV", "note": "Its own record lists a doubt.", "r²SCAN": 3.07}, {"member": "50 eV", "note": "Its own record lists a doubt.", "r²SCAN": 4.25}]}, {"quantity": "the greatest kinetic energy of any of the slab's atoms, in eV", "methods_and_checks": ["Each value is from one trajectory of a neutral atom into a slab at rest, by Born–Oppenheimer dynamics in VASP in the functional that is named. It hasn't been checked against measurements."], "members": [{"member": "15 eV", "note": "Its own record lists a doubt.", "r²SCAN": 4.29}, {"member": "25 eV", "note": "Its own record lists a doubt.", "r²SCAN": 8.28}, {"member": "35 eV", "note": "Its own record lists a doubt.", "r²SCAN": 12.39}, {"member": "50 eV", "note": "Its own record lists a doubt.", "r²SCAN": 11.79}]}, {"quantity": "the potential energy at the step with the greatest force on the projectile, in eV", "methods_and_checks": ["Single points in VASP on structures from one r²SCAN trajectory for each member, counted from the slab at rest and the projectile far away. All the methods share those structures, and what an impact leaves is partly chance, so their agreement doesn't make a jump between members a trend. No such energy has been checked against a measurement."], "members": [{"member": "15 eV", "note": "Its own record lists a doubt.", "r²SCAN": 5.32, "r²SCAN+rVV10": 5.13, "PBEsol": 4.94, "RPBE": 5.75}, {"member": "25 eV", "note": "Its own record lists a doubt.", "r²SCAN": 8.23, "r²SCAN+rVV10": 8.04, "PBEsol": 7.65, "RPBE": 8.6}, {"member": "35 eV", "note": "Its own record lists a doubt.", "r²SCAN": 11.12, "r²SCAN+rVV10": 10.92, "PBEsol": 10.34, "RPBE": 11.41}, {"member": "50 eV", "note": "Its own record lists a doubt.", "r²SCAN": 12.56, "r²SCAN+rVV10": 12.36, "PBEsol": 11.7, "RPBE": 12.76}], "agreement": {"margin": 0.2, "all methods": {"on_each_member's_sign": {"agree": 4, "disagree": 0}, "on_each_pair's_order": {"agree": 6, "disagree": 0}}, "r²SCAN+rVV10 against r²SCAN": {"on_each_member's_sign": {"agree": 4, "disagree": 0}, "on_each_pair's_order": {"agree": 6, "disagree": 0}, "mean_difference": -0.195, "mean_absolute_difference_as_percent_of_the_mean_size": 2.1, "mean_absolute_difference_in_changes_between_members_as_percent_of_their_mean_size": 0.2}, "PBEsol against r²SCAN": {"on_each_member's_sign": {"agree": 4, "disagree": 0}, "on_each_pair's_order": {"agree": 6, "disagree": 0}, "mean_difference": -0.65, "mean_absolute_difference_as_percent_of_the_mean_size": 7.0, "mean_absolute_difference_in_changes_between_members_as_percent_of_their_mean_size": 6.7}, "RPBE against r²SCAN": {"on_each_member's_sign": {"agree": 4, "disagree": 0}, "on_each_pair's_order": {"agree": 6, "disagree": 0}, "mean_difference": 0.322, "mean_absolute_difference_as_percent_of_the_mean_size": 3.5, "mean_absolute_difference_in_changes_between_members_as_percent_of_their_mean_size": 3.1}}}]}